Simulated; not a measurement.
{"formula": "GdY7O12", "space_group": "I2_12_12_1", "property": "band gap", "method": {"name": "HSE06, without phonons or spin–orbit coupling", "program": "dft"}, "notes": ["The least direct gap is taken within one spin.", "HSE06's band edges were sought on its k-mesh, at points where the ground state's bands lie at or near their edges, and where its own levels pointed to a narrower gap. So a place that symmetry doesn't fix is usually taken from those bands, and is only rough.", "HSE06 with spin–orbit coupling isn't set up here for magnets.", "Coordinates of k are in the reciprocal axes of the conventional cell.", "The remaining notes are on the crystal's structure and ground state.", "r²SCAN can choose the wrong magnetic order, or give one to a crystal that really has none."], "caution": "The crystal's structure or ground state is in some doubt; see the notes after the results.", "structure": {"cell": {"a": 10.63, "b": 10.633, "c": 10.639}, "sites": [["Gd", "4c", 0, 0.25, 0.2181], ["Y", "4a", 0.2832, 0, 0.25], ["Y", "4a", 0.7816, 0, 0.25], ["Y", "4b", 0.25, 0.2167, 0], ["Y", "4b", 0.25, 0.7176, 0], ["Y", "4c", 0, 0.25, 0.7174], ["Y", "8d", 0.0007, 0.4998, 0.9988], ["O", "8d", 0.0982, 0.1408, 0.8698], ["O", "8d", 0.0996, 0.3608, 0.3718], ["O", "8d", 0.1297, 0.4012, 0.6414], ["O", "8d", 0.1307, 0.0963, 0.139], ["O", "8d", 0.1404, 0.13, 0.5985], ["O", "8d", 0.1423, 0.3706, 0.0979]], "relaxed_in": "r²SCAN", "starting_structure": "a guess, made by putting other elements into another crystal's structure, and relaxing or resizing it with learned potentials"}, "values": {"band_gap_eV": 5.51, "gap_type": "between opposite spins", "valence_top_at": "near k = (0.44, 0, 0)", "conduction_bottom_at": "Γ", "least_direct_gap_eV": 5.57, "least_direct_gap_at": "Γ", "band_gap_with_spin_orbit_eV": null}, "ground_state": {"method": "r²SCAN", "program": "dft", "energy_above_hull_meV_per_atom": 1, "band_gap_eV": 4.41, "magnetic_order": "ferromagnetic", "kind_of_order_is_decided_in_this_method": false}, "notes_on_the_results": {"notes": ["The valence top is in the majority spin, and the conduction bottom in the other.", "At their nearest, the two edges' k-points lie 0.26 Å⁻¹ apart.", "The remaining notes are on the crystal's structure and ground state.", "The magnetic order is undecided, since the lowest states are too close to rank with confidence.", "The gap depends on the order: in r²SCAN and on the same k-points, another state, with opposed spins and no net moment, has a gap that is 0.08 eV wider."], "on_the_method": {"known_error": "In our tests on crystals other than halides to which it gave 4 to 6 eV, HSE06 missed 14 measured band gaps by 0.4 eV on average, nearly always too narrow, and 28 edges of absorption by as much, either way."}}, "run_times": {"this_property": ["HSE06 single point with band energies (40 atoms, 2×2×2 k-mesh, bands at 2 k-points, spin-polarised): 1.8 min on 16 vCPUs (AMD EPYC)."]}}